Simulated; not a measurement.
{"series": "Diffusion of P along the Σ7 (321)[-111] symmetric tilt boundary of metals", "what_changes": "the host", "about": "These values are gathered from the members' own records, and the series may have further members that aren't given here. A pair of members is compared in the methods that have both. The methods disagree on it if two put it in opposite orders, each by more than any stated margin, and it's otherwise too close to tell if one is within that margin. Signs are counted likewise. A percentage is null where the mean size is within the margin. Agreement between methods doesn't show that they're right.", "quantities": [{"quantity": "activation energy in the easiest direction, in eV", "methods_and_checks": ["r²SCAN forms and saddles in the DFT code, from a learned potential's search, with the other methods as single points on those structures, scaled to their own lattices. They're at 0 K, with one defect in a small periodic cell. Each activation energy counts from the lowest state in its own cell, so a boundary that binds the mover can have a higher one than the crystal and still carry more. H, B, C, N and O were made to travel only as interstitials. This sort missed its lab check, of activation energies in metals. Differences between guests in one metal were off by 0.41 eV, or 148% of their measured size. Differences between metals' self-diffusion were off by 0.50 eV, or 54% of their measured size. Most guests' measurements are of the triple product, which includes segregation, and were compared with the route's top over the guest in the perfect crystal. The median of three of our higher-energy boundaries stood for a polycrystal. Each was taken in its easiest direction, though a real polycrystal needs the harder ones too."], "members": [{"member": "Cu (fcc)", "r²SCAN": 1.28, "PBEsol": 1.33, "RPBE": 1.14}, {"member": "Mo (bcc)", "r²SCAN": 0.5, "PBEsol": 0.59, "RPBE": 0.43}, {"member": "Rh (fcc)", "r²SCAN": 1.74, "PBEsol": 1.95, "RPBE": 1.61}, {"member": "Ir (fcc)", "r²SCAN": 1.71, "PBEsol": 1.94, "RPBE": 1.58}], "agreement": {"margin": 0.05, "all methods": {"on_each_member's_sign": {"agree": 4, "disagree": 0}, "on_each_pair's_order": {"agree": 5, "disagree": 0, "too_close_to_tell": 1}}, "PBEsol against r²SCAN": {"on_each_member's_sign": {"agree": 4, "disagree": 0}, "on_each_pair's_order": {"agree": 5, "disagree": 0, "too_close_to_tell": 1}, "mean_difference": 0.145, "mean_absolute_difference_as_percent_of_the_mean_size": 11.1, "mean_absolute_difference_in_changes_between_members_as_percent_of_their_mean_size": 15.9}, "RPBE against r²SCAN": {"on_each_member's_sign": {"agree": 4, "disagree": 0}, "on_each_pair's_order": {"agree": 5, "disagree": 0, "too_close_to_tell": 1}, "mean_difference": -0.117, "mean_absolute_difference_as_percent_of_the_mean_size": 9.0, "mean_absolute_difference_in_changes_between_members_as_percent_of_their_mean_size": 5.1}}}, {"quantity": "segregation energy of the lowest state, in eV (negative where it's bound)", "methods_and_checks": ["r²SCAN forms and saddles in the DFT code, from a learned potential's search, with the other methods as single points on those structures, scaled to their own lattices. They're at 0 K, with one defect in a small periodic cell. Each activation energy counts from the lowest state in its own cell, so a boundary that binds the mover can have a higher one than the crystal and still carry more. H, B, C, N and O were made to travel only as interstitials. This sort missed its lab check, of activation energies in metals. Differences between guests in one metal were off by 0.41 eV, or 148% of their measured size. Differences between metals' self-diffusion were off by 0.50 eV, or 54% of their measured size. Most guests' measurements are of the triple product, which includes segregation, and were compared with the route's top over the guest in the perfect crystal. The median of three of our higher-energy boundaries stood for a polycrystal. Each was taken in its easiest direction, though a real polycrystal needs the harder ones too."], "members": [{"member": "Cu (fcc)", "r²SCAN": -0.9, "PBEsol": -0.85, "RPBE": -0.79}, {"member": "Mo (bcc)", "r²SCAN": -1.67, "PBEsol": -1.55, "RPBE": -1.52}, {"member": "Rh (fcc)", "r²SCAN": -1.68, "PBEsol": -1.65, "RPBE": -1.66}, {"member": "Ir (fcc)", "r²SCAN": -2.0, "PBEsol": -1.94, "RPBE": -1.82}], "agreement": {"margin": 0.05, "all methods": {"on_each_member's_sign": {"agree": 4, "disagree": 0}, "on_each_pair's_order": {"agree": 5, "disagree": 0, "too_close_to_tell": 1}}, "PBEsol against r²SCAN": {"on_each_member's_sign": {"agree": 4, "disagree": 0}, "on_each_pair's_order": {"agree": 5, "disagree": 0, "too_close_to_tell": 1}, "mean_difference": 0.065, "mean_absolute_difference_as_percent_of_the_mean_size": 4.2, "mean_absolute_difference_in_changes_between_members_as_percent_of_their_mean_size": 8.5}, "RPBE against r²SCAN": {"on_each_member's_sign": {"agree": 4, "disagree": 0}, "on_each_pair's_order": {"agree": 5, "disagree": 0, "too_close_to_tell": 1}, "mean_difference": 0.115, "mean_absolute_difference_as_percent_of_the_mean_size": 7.4, "mean_absolute_difference_in_changes_between_members_as_percent_of_their_mean_size": 15.7}}}, {"quantity": "activation energy in the easiest direction less the perfect crystal's, in eV", "methods_and_checks": ["r²SCAN forms and saddles in the DFT code, from a learned potential's search, with the other methods as single points on those structures, scaled to their own lattices. They're at 0 K, with one defect in a small periodic cell. Each activation energy counts from the lowest state in its own cell, so a boundary that binds the mover can have a higher one than the crystal and still carry more. H, B, C, N and O were made to travel only as interstitials. This sort missed its lab check, of activation energies in metals. Differences between guests in one metal were off by 0.41 eV, or 148% of their measured size. Differences between metals' self-diffusion were off by 0.50 eV, or 54% of their measured size. Most guests' measurements are of the triple product, which includes segregation, and were compared with the route's top over the guest in the perfect crystal. The median of three of our higher-energy boundaries stood for a polycrystal. Each was taken in its easiest direction, though a real polycrystal needs the harder ones too."], "members": [{"member": "Cu (fcc)", "r²SCAN": -0.22, "PBEsol": -0.3, "RPBE": -0.15}, {"member": "Mo (bcc)", "r²SCAN": -3.53, "PBEsol": -3.31, "RPBE": -3.19}, {"member": "Rh (fcc)", "r²SCAN": -0.33, "PBEsol": -0.56, "RPBE": -0.28}, {"member": "Ir (fcc)", "r²SCAN": -0.41, "PBEsol": -0.65, "RPBE": -0.47}], "agreement": {"margin": 0.05, "all methods": {"on_each_member's_sign": {"agree": 4, "disagree": 0}, "on_each_pair's_order": {"agree": 6, "disagree": 0}}, "PBEsol against r²SCAN": {"on_each_member's_sign": {"agree": 4, "disagree": 0}, "on_each_pair's_order": {"agree": 6, "disagree": 0}, "mean_difference": -0.0825, "mean_absolute_difference_as_percent_of_the_mean_size": 17.1, "mean_absolute_difference_in_changes_between_members_as_percent_of_their_mean_size": 15.3}, "RPBE against r²SCAN": {"on_each_member's_sign": {"agree": 4, "disagree": 0}, "on_each_pair's_order": {"agree": 6, "disagree": 0}, "mean_difference": 0.1, "mean_absolute_difference_as_percent_of_the_mean_size": 11.6, "mean_absolute_difference_in_changes_between_members_as_percent_of_their_mean_size": 12.2}}}, {"quantity": "activation energy of that mover's dilute flux in the easiest direction less the perfect crystal's, in eV (with the segregation energy counted)", "methods_and_checks": ["r²SCAN forms and saddles in the DFT code, from a learned potential's search, with the other methods as single points on those structures, scaled to their own lattices. They're at 0 K, with one defect in a small periodic cell. Each activation energy counts from the lowest state in its own cell, so a boundary that binds the mover can have a higher one than the crystal and still carry more. H, B, C, N and O were made to travel only as interstitials. This sort missed its lab check, of activation energies in metals. Differences between guests in one metal were off by 0.41 eV, or 148% of their measured size. Differences between metals' self-diffusion were off by 0.50 eV, or 54% of their measured size. Most guests' measurements are of the triple product, which includes segregation, and were compared with the route's top over the guest in the perfect crystal. The median of three of our higher-energy boundaries stood for a polycrystal. Each was taken in its easiest direction, though a real polycrystal needs the harder ones too."], "members": [{"member": "Cu (fcc)", "r²SCAN": -1.12, "PBEsol": -1.16, "RPBE": -0.94}, {"member": "Mo (bcc)", "r²SCAN": -5.2, "PBEsol": -4.86, "RPBE": -4.71}, {"member": "Rh (fcc)", "r²SCAN": -2.02, "PBEsol": -2.21, "RPBE": -1.94}, {"member": "Ir (fcc)", "r²SCAN": -2.41, "PBEsol": -2.59, "RPBE": -2.29}], "agreement": {"margin": 0.05, "all methods": {"on_each_member's_sign": {"agree": 4, "disagree": 0}, "on_each_pair's_order": {"agree": 6, "disagree": 0}}, "PBEsol against r²SCAN": {"on_each_member's_sign": {"agree": 4, "disagree": 0}, "on_each_pair's_order": {"agree": 6, "disagree": 0}, "mean_difference": -0.0175, "mean_absolute_difference_as_percent_of_the_mean_size": 7.0, "mean_absolute_difference_in_changes_between_members_as_percent_of_their_mean_size": 13.7}, "RPBE against r²SCAN": {"on_each_member's_sign": {"agree": 4, "disagree": 0}, "on_each_pair's_order": {"agree": 6, "disagree": 0}, "mean_difference": 0.218, "mean_absolute_difference_as_percent_of_the_mean_size": 8.1, "mean_absolute_difference_in_changes_between_members_as_percent_of_their_mean_size": 10.2}}}]}